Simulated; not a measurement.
{"material": "F-43m NbFeSb(110) on P-4m2 AlInAs₂(100) [zincblende (110)]", "family": "junctions of semiconductors and insulators", "design": {"substrate": "AlInAs2", "film": "NbFeSb", "fit": 1}, "method": "One abrupt interface between two stoichiometric slabs in vacuum, at 0 K, with the film strained to the substrate. Indices are on the axes of each space group's standard setting. Each crystal was relaxed beforehand in r²SCAN+rVV10 in VASP. The learned potential PET-MAD ranked its faces and endings, and with D3 chose the arrangement, and but for magnetic metals and some other magnets set the film's thinning and inner displacements and each slab's far face, which DFT holds as they are. r²SCAN+rVV10 in our DFT code (PAW, 480 eV, dipole correction) relaxed up to 6 Å on each side of the interface, and the same atoms of each slab alone, for up to three pairs of endings. The values are those of the pair with the highest work of separation less the cost of its two cuts, which is the potential's less what the bare slabs gain in DFT. Band edges are those of the unstrained bulk crystals in HSE06, plus any spin–orbit shift from r²SCAN in VASP, lined up by the atoms' potentials in each slab's middle, and followed to the interface along any field there.", "check_against_measurements": {"summary": "The valence offsets were compared with published measurements on 103 pairs, whatever face was measured, and the conduction offsets on 40, many of them derived from measured gaps. They were 0.91 and 0.93 eV off (root mean square). Half of the valence offsets were within 0.38 eV, but 19 missed by over 1 eV, and the worst by 3.9 eV. Sorted afterwards, those with a face that is said to be made neutral by a partly filled plane, or with a warning of a field, did no better than predicting no change, and those with a gap of over 6 eV were about 1.2 eV off. The work and the dipole are unchecked. About a fifth of the library was added after this comparison: most of its magnets, ordered alloys and semimetals, every crystal of over 24 atoms, and those with Pr, Nd or a noble gas.", "properties": {"valence offset": {"bar": "missed, with a mean error in a change of 0.92 eV, against a bar of 0.35 and 1.76 for predicting no change", "least_change_taken_as_resolved": "0.95 eV"}, "conduction offset": {"bar": "missed, with a mean error in a change of 0.70 eV, against a bar of 0.35 and 1.42 for predicting no change", "least_change_taken_as_resolved": "0.95 eV"}}}, "known_limit": "Our DFT code often warns that a k-mesh, which is shifted off Γ, lacks the crystal's symmetry. For 107 bulk crystals with that warning, the HSE06 gaps were within 0.1 eV of VASP's. Its effect on the slabs is untested.", "warnings": ["Under this face, AlInAs₂'s ordered cell has planes with unlike shares of In and Al, where a random alloy's are alike. So its bare levels and the values belong to this ordering and ending, and needn't be the alloy's.", "AlInAs₂ is a small ordered cell, which stands for a crystal whose mixed atoms are usually disordered. Its gap and band edges may differ from a random one's by a few tenths of an eV.", "Nothing tests how far the two crystals would react in time, or whether this interface could be grown. Other faces, endings or oxygen contents can give very different values."], "caution": "Some of these results are doubtful; see the notes after them.", "substrate": {"formula": "AlInAs2", "space_group": "P-4m2", "lattice_lengths_A": [4.14, 4.14, 5.898], "face": "(100)", "cells_in_the_ending": 1, "outer_planes_before_relaxing": "AlAs, InAs at 2.1 Å", "on_the_relaxed_bare_face": "each element's outermost atom lies at a depth of 0.0 Å for As, 0.8 Å for Al and 2.2 Å for In", "hse06_gap_eV": 1.4, "r2scan_rvv10_gap_without_spin_orbit_coupling_eV": 1.22, "spin_orbit_coupling_included": true, "bare_ionisation_energy_eV": 5.45, "bare_electron_affinity_eV": 4.05}, "film": {"formula": "NbFeSb", "space_group": "F-43m", "lattice_lengths_A": [5.91, 5.91, 5.91], "face": "(110)", "cells_in_the_ending": 1, "outer_planes_before_relaxing": "NbFeSb, NbFeSb at 2.1 Å", "on_the_relaxed_bare_face": "each element's outermost atom lies at a depth of 0.0 Å for Sb, 0.3 Å for Nb and 0.3 Å for Fe", "note": "The lattice lengths are the unstrained crystal's, and the bare levels the strained film's.", "hse06_gap_eV": 1.26, "r2scan_rvv10_gap_without_spin_orbit_coupling_eV": 0.75, "spin_orbit_coupling_included": true, "bare_ionisation_energy_eV": 4.7, "bare_electron_affinity_eV": 3.45}, "fit": "1 cell of NbFeSb(110) on 1 of AlInAs₂(100), with [1-10] along [010], in 24.4 Å² and 57 atoms; the film is strained by −0.2% and −0.9% in the plane and +0.6% along its normal", "values": {"valence_offset_eV": 0.66, "conduction_offset_eV": 0.51, "work_of_separation_J_per_m2": 2.45, "shortest_distance_across_A": 2.37, "interface_dipole_eV": -0.09, "alignment": "staggered (type II), with the lower conduction edge in AlInAs₂ and the higher valence edge in NbFeSb"}, "standard_errors": {}, "definitions": {"valence_offset_eV": "The film's valence edge less the substrate's.", "conduction_offset_eV": "The film's conduction edge less the substrate's.", "work_of_separation_J_per_m2": "The energy to part the interface into two relaxed slabs, with the film still strained.", "shortest_distance_across_A": "The shortest distance between an atom of the substrate and one of the film.", "interface_dipole_eV": "How far joining raises the film's levels against the substrate's, from where a common vacuum level puts them."}, "search": ["the learned potential PET-MAD, with D3's dispersion, relaxed 32 placings of 2 pairs of endings, and has a work of separation of 2.40 J/m² for this one", "AlInAs₂ ends, before relaxing and in one cell of its face, in AlAs, InAs at 2.1 Å", "NbFeSb ends, before relaxing and in one cell of its face, in NbFeSb, NbFeSb at 2.1 Å", "AlInAs₂'s indices are on its ordered cell's axes, and its (100) is the (110) face of its parent zincblende"], "other_endings": ["in the same DFT with AlInAs₂ ending in InAs, AlAs at 2.1 Å, which ranks 0.17 J/m² behind: valence offset +0.80 eV, conduction offset +0.66 eV, dipole +0.18 eV and work of separation 2.28 J/m², with a bare ionisation energy of 5.33 eV for AlInAs₂ and Fe–As nearest across (its joined cell's furthest atom, of As, moved 0.27 Å; less sure, for states deep in a bare slab's gap)"], "bonding": "shortest distance across 2.37 Å (Fe–As, the film's atom first); contacts within 1.17 times their covalent radii and 0.7 Å of both atoms' shortest: Fe–As 4.1 per nm² at 2.37 Å, Nb–Al 4.1 per nm² at 2.70 Å, Sb–Al 4.1 per nm² at 2.73 Å, Nb–As 8.2 per nm² at 2.84–2.85 Å", "structure": {"cell_A": [[4.14, 0.0, 0.0], [0.0, 5.898, 0.0], [0.0, 0.0, 60.48]], "symbols": "In As Al As In As Al As In As Al As In As Al As In As Al As In As Al As Nb Fe Sb Nb Fe Sb Nb Fe Sb Nb Fe Sb Nb Fe Sb Nb Fe Sb Nb Fe Sb Nb Fe Sb Nb Fe Sb Nb Fe Sb Nb Fe Sb", "substrate_atoms": 24, "positions_from_the_learned_potential_A": [[4.14, 5.46, 7.77], [2.07, 4.08, 7.11], [2.07, 2.95, 9.29], [0.0, 1.6, 9.36], [0.0, 5.88, 11.45], [2.07, 4.27, 11.41], [2.07, 2.95, 13.5], [0.0, 1.6, 13.5], [0.0, 0.0, 15.57], [2.07, 4.3, 15.57], [2.07, 2.95, 17.64], [0.0, 1.6, 17.64], [0.0, 0.0, 19.71], [2.07, 4.3, 19.71], [2.07, 2.95, 21.78], [0.0, 1.6, 21.78], [0.0, 0.0, 23.85], [2.07, 4.3, 23.85], [2.06, 2.92, 25.87], [4.13, 1.59, 25.95], [4.13, 0.02, 28.05], [2.06, 4.32, 27.91], [2.05, 2.98, 29.9], [4.12, 1.51, 30.24], [2.05, 1.66, 53.07], [4.12, 0.24, 53.01], [2.05, 4.58, 53.37], [4.12, 4.66, 51.16], [2.05, 3.14, 51.1], [4.12, 1.71, 51.02], [2.05, 1.7, 48.95], [4.12, 0.23, 48.95], [2.05, 4.65, 49.01], [4.12, 4.66, 46.88], [2.05, 3.19, 46.88], [4.12, 1.71, 46.88], [2.05, 1.72, 44.78], [4.12, 0.24, 44.78], [2.05, 4.66, 44.78], [4.12, 4.66, 42.67], [2.05, 3.19, 42.68], [4.12, 1.71, 42.68], [2.05, 1.72, 40.57], [4.12, 0.24, 40.57], [2.05, 4.66, 40.57], [4.12, 4.66, 38.47], [2.05, 3.19, 38.47], [4.12, 1.71, 38.47], [2.05, 1.71, 36.38], [4.12, 0.24, 36.4], [2.05, 4.65, 36.35], [4.12, 4.64, 34.24], [2.05, 3.17, 34.27], [4.12, 1.7, 34.31], [2.06, 1.62, 32.23], [4.12, 0.25, 32.27], [2.05, 4.6, 32.09]], "relaxed_positions_A": [[4.14, 5.46, 7.77], [2.07, 4.08, 7.11], [2.07, 2.95, 9.29], [0.0, 1.6, 9.36], [0.0, 5.88, 11.45], [2.07, 4.27, 11.41], [2.07, 2.95, 13.5], [0.0, 1.6, 13.5], [0.0, 0.0, 15.57], [2.07, 4.3, 15.57], [2.07, 2.95, 17.64], [0.0, 1.6, 17.64], [0.0, 0.0, 19.71], [2.07, 4.3, 19.71], [2.07, 2.95, 21.78], [0.0, 1.6, 21.78], [0.0, 0.0, 23.85], [2.07, 4.3, 23.85], [2.07, 2.92, 25.88], [4.14, 1.58, 25.95], [4.13, 0.05, 28.1], [2.06, 4.34, 27.89], [2.06, 3.04, 29.91], [4.13, 1.51, 30.28], [2.05, 1.62, 53.1], [4.13, 0.2, 53.03], [2.05, 4.54, 53.39], [4.13, 4.62, 51.18], [2.06, 3.1, 51.12], [4.13, 1.67, 51.05], [2.06, 1.67, 48.98], [4.13, 0.19, 48.97], [2.05, 4.61, 49.04], [4.13, 4.63, 46.91], [2.06, 3.16, 46.91], [4.13, 1.67, 46.91], [2.06, 1.68, 44.8], [4.13, 0.21, 44.8], [2.06, 4.62, 44.8], [4.13, 4.63, 42.7], [2.06, 3.16, 42.7], [4.13, 1.67, 42.7], [2.06, 1.68, 40.6], [4.13, 0.21, 40.6], [2.06, 4.62, 40.6], [4.13, 4.63, 38.49], [2.06, 3.16, 38.5], [4.13, 1.67, 38.5], [2.06, 1.67, 36.41], [4.13, 0.21, 36.41], [2.06, 4.62, 36.38], [4.13, 4.63, 34.26], [2.06, 3.15, 34.27], [4.13, 1.69, 34.34], [2.06, 1.65, 32.22], [4.13, 0.26, 32.29], [2.06, 4.61, 32.14]], "largest_force_eV_per_A": 0.021}, "notes_on_the_results": {"warnings": ["Alone, the slab of NbFeSb has states deep in its gap, as a face that isn't fully reconstructed does. Its bare levels, the dipole and the work may therefore be far from a real surface's, and so may the line-up where the crystals hardly bond."]}, "run_times": ["structure search with the learned potential PET-MAD and D3 (57 atoms): 92 s on 16 vCPUs (AMD EPYC).", "r²SCAN+rVV10 potentials and edges of a bulk crystal in our DFT code, 2 runs (3 to 4 atoms): 3 to 4 s each on 16 vCPUs (AMD EPYC).", "HSE06 band edges of a bulk crystal in our DFT code, 2 runs (3 to 4 atoms): 7 to 11 s each on 16 vCPUs (AMD EPYC).", "r²SCAN+rVV10 relaxation of a slab in our DFT code, 5 runs (24 to 57 atoms): 23 to 335 s each on 16 vCPUs (Intel Xeon).", "r²SCAN+rVV10 single point of a slab in our DFT code, 5 runs (24 to 57 atoms): 24 to 203 s each on 16 vCPUs (Intel Xeon)."]}